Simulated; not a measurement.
{"formula": "K2LiVAs2", "space_group": "Ibam", "property": "magnetic ground state among collinear orders", "method": {"name": "r²SCAN+rVV10", "program": "dft", "known_error": "On metals of V to Ni other than oxides and halides in our tests, it told rightly whether a magnet has a net moment or is an antiferromagnet in 82 of 96, made strong magnets' net moments 14% too large on average, and gave moments to 13 of 22 that have no magnetic order. Its competing phases and elements may have used any of our builds. Put on one zero, their energies agreed within 0.13 meV per atom in nine of ten, but about one magnetic run in fifty ended in another state."}, "notes": ["The moments are spins alone, and a site's is that within a sphere whose radius is about 0.4 of its atom's shortest bond.", "The polarisation is averaged over about 0.1 eV.", "r²SCAN+rVV10 can give a metal moments that are too large, or that the real one lacks, and can choose the wrong order."], "caution": "Some of these results are doubtful; see the notes after them.", "values": {"magnetic_order": "ferromagnetic", "kind_of_order_is_decided_in_this_method": false, "net_moment_μB_per_formula_unit": 2.0, "magnetisation_T": 0.16, "site_moments_μB": {"V": 1.92, "As": -0.11}, "spin_polarisation_at_fermi_level_percent": 100, "whole_band_gap_of_the_insulating_spin_eV": 1.79, "list_of_orders": [{"order": "parallel spins", "energy_meV_per_magnetic_atom": 0}, {"order": "spins opposed in none of the V–V pairs at 3.14 Å, none at 6.34 Å and all at 8.02 Å", "energy_meV_per_magnetic_atom": 3.0}, {"order": "spins opposed in none of the V–V pairs at 3.14 Å, all at 6.34 Å and half at 8.02 Å", "energy_meV_per_magnetic_atom": 5.8}, {"order": "spins opposed in half of the V–V pairs at 3.14 Å, none at 6.34 Å and half at 8.02 Å", "energy_meV_per_magnetic_atom": 18.0}, {"order": "spins opposed in all of the V–V pairs at 3.14 Å, all at 6.34 Å and half at 8.02 Å (1.3 μB on V)", "energy_meV_per_magnetic_atom": 76}]}, "structure": {"cell": {"a": 6.34, "b": 14.742, "c": 6.284}, "sites": [["K", "8j", 0.224, 0.1756, 0], ["Li", "4a", 0, 0, 0.25], ["V", "4b", 0.5, 0, 0.25], ["As", "8j", 0.2256, 0.411, 0]], "relaxed_in": "r²SCAN+rVV10", "starting_structure": "a guess, made by putting other elements into another crystal's structure, and relaxing or resizing it with learned potentials"}, "ground_state": {"method": "r²SCAN+rVV10", "program": "dft", "energy_above_hull_meV_per_atom": 0}, "notes_on_the_results": {"notes": ["By their coarse meshes of k-points, the list's energies can be several meV off.", "The magnetic order is undecided, since the lowest states are too close to rank with confidence. One of them has opposed spins and no net moment, and the values are for another.", "This is the lowest state found from ten collinear starts. The list's distances and energies, per V, are from rougher runs with fewer k-points, on the structure relaxed from parallel spins. With the full k-points, and relaxed only where that promised a gain, the best other state lies 2.8 meV per V higher. The list leaves out further states, from +20 up.", "It is a half-metal, with its gap in the minority spin."]}}